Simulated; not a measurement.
{"material": "P6/mmm TaB₂(10-11) on C2/c Y₂SiO₅(20-1)", "family": "metals on semiconductors and insulators", "design": {"substrate": "Y2SiO5", "film": "TaB2", "fit": 1}, "method": "One abrupt interface between two stoichiometric slabs in vacuum, at 0 K, with the film strained to the substrate. Indices are on the axes of each space group's standard setting. Each crystal was relaxed beforehand in r²SCAN+rVV10 in VASP. The learned potential PET-MAD ranked its faces and endings, and with D3 chose the arrangement, and but for magnetic metals and some other magnets set the film's thinning and inner displacements and each slab's far face, which DFT holds as they are. r²SCAN+rVV10 in our DFT code (PAW, 480 eV, dipole correction) relaxed up to 6 Å on each side of the interface, and the same atoms of each slab alone, for up to three pairs of endings. The values are those of the pair with the highest work of separation less the cost of its two cuts, which is the potential's less what the bare slabs gain in DFT. Band edges are those of the unstrained bulk crystals in HSE06, plus any spin–orbit shift from r²SCAN in VASP, lined up by the atoms' potentials in each slab's middle, and followed to the interface along any field there.", "check_against_measurements": {"summary": "The barriers were compared with published measurements on 249 pairs, whatever face was measured and with a pair's two barriers related by its measured gap, and were 0.45 eV off for electrons and 0.53 for holes (root mean square), with the largest misses on wide gaps. Their differences between two substrates under one metal beat predicting none, though for electrons only narrowly without the gaps of over 5 eV, but those between two metals on one substrate didn't: they were 0.44 eV off against 0.38, though 70% of those measured at 0.2 eV or more had the right sign. The works were compared with those of 62 pairs, mostly from liquid drops on ceramics or glass and then raised by 28% (the median by which the solid metals' calculated surface energies exceed their liquids' measured surface tensions), and were 0.76 J/m² too high on average, most of all on nitrides, SiC and diamond, and their differences were worse than predicting none (1.04 against 0.54 J/m²). The dipole is unchecked. Where two metals' barriers were calculated to differ by 0.65 eV or more, the measured difference was typically a third of that, so a ranking of metals is the calculation's, and may not hold in real contacts. The 25 electron barriers that were calculated at 0.6 eV or less, with 1.5 eV or more for holes, were 0.5 eV too low on average. About a fifth of the library was added after this comparison: most of its magnets, ordered alloys and semimetals, every crystal of over 24 atoms, and those with Pr, Nd or a noble gas. Eleven electron barriers with those metals, seven of them Cr's, were then 0.77 eV off, or 0.43 without Cr on BN, which was 2.2 eV too low. Three more were stopped unfinished.", "properties": {"electron barrier": {"bar": "missed, with an error in a change of substrate of 0.63 eV, against a bar of 0.40 and 1.31 for predicting no change", "least_change_taken_as_resolved": "0.65 eV"}, "hole barrier": {"bar": "missed, with an error in a change of substrate of 0.80 eV, against a bar of 0.40 and 1.71 for predicting no change", "least_change_taken_as_resolved": "0.8 eV"}}, "failed": {"a barrier's change between two metals on one substrate": "an error of 0.44 eV, against a bar of 0.40 and 0.38 for predicting no change", "work of separation": "an error in a change of 1.04 J/m², against a bar of 0.45 and 0.54 for predicting no change"}}, "known_limit": "Against measurements of liquid metals on crystals with a gap, this method's works of separation did worse than predicting no change. They are those of ideal, clean faces, and can be many times the measured ones, above all on diamond, SiC and nitrides. Our DFT code often warns that a k-mesh, which is shifted off Γ, lacks the crystal's symmetry. For 107 bulk crystals with that warning, the HSE06 gaps were within 0.1 eV of VASP's. Its effect on the slabs is untested.", "warnings": ["Only those faces of Y₂SiO₅ that have small cells were tried, so it may have one of lower energy.", "Nothing tests how far the two crystals would react in time, or whether this interface could be grown. Other faces, endings or oxygen contents can give very different values."], "caution": "Some of these results are doubtful; see the notes after them.", "substrate": {"formula": "Y2SiO5", "space_group": "C2/c", "lattice_lengths_A": [14.412, 6.704, 10.377], "face": "(20-1)", "cells_in_the_ending": 1, "outer_planes_before_relaxing": "O, YO at 1.0 Å, YSiO₂ at 1.5 Å, O at 1.6 Å", "on_the_relaxed_bare_face": "each element's outermost atom lies at a depth of 0.0 Å for O, 0.9 Å for Y and 1.1 Å for Si", "hse06_gap_eV": 6.56, "r2scan_rvv10_gap_without_spin_orbit_coupling_eV": 5.42, "spin_orbit_coupling_included": true, "bare_ionisation_energy_eV": 7.45, "bare_electron_affinity_eV": 0.89}, "film": {"formula": "TaB2", "space_group": "P6/mmm", "lattice_lengths_A": [3.082, 3.082, 3.31], "face": "(10-11)", "cells_in_the_ending": 1, "outer_planes_before_relaxing": "B, Ta at 0.3 Å, B at 0.7 Å, B at 2.1 Å", "on_the_relaxed_bare_face": "each element's outermost atom lies at a depth of 0.0 Å for B and 0.4 Å for Ta", "note": "The lattice lengths are the unstrained crystal's, and the bare levels the strained film's.", "bare_work_function_eV": 4.5}, "fit": "9 cells of TaB₂(10-11) on 2 of Y₂SiO₅(20-1), with [1-210] along [112], in 119.8 Å² and 354 atoms; the film is strained by +3.2% and −1.6% in the plane and −0.4% along its normal", "values": {"electron_barrier_eV": 2.39, "hole_barrier_eV": 4.17, "work_of_separation_J_per_m2": 0.92, "shortest_distance_across_A": 1.5, "interface_dipole_eV": 1.22}, "standard_errors": {}, "definitions": {"electron_barrier_eV": "The substrate's conduction edge less the Fermi level.", "hole_barrier_eV": "The Fermi level less the substrate's valence edge.", "work_of_separation_J_per_m2": "The energy to part the interface into two relaxed slabs, with the film still strained.", "shortest_distance_across_A": "The shortest distance between an atom of the substrate and one of the film.", "interface_dipole_eV": "How far joining raises the film's levels against the substrate's, from where a common vacuum level puts them."}, "search": ["the learned potential PET-MAD, with D3's dispersion, relaxed 32 placings, and has a work of separation of 1.09 J/m² for this one", "Y₂SiO₅ ends, before relaxing and in one cell of its face, in O, YO at 1.0 Å, YSiO₂ at 1.5 Å, O at 1.6 Å", "TaB₂ ends, before relaxing and in one cell of its face, in B, Ta at 0.3 Å, B at 0.7 Å, B at 2.1 Å"], "other_endings": [], "bonding": "shortest distance across 1.50 Å (B–O, the film's atom first); contacts within 1.17 times their covalent radii and 0.7 Å of both atoms' shortest: B–O 0.8 per nm² at 1.50 Å, Ta–O 3.3 per nm² at 2.09–2.71 Å, B–Y 4.2 per nm² at 2.52–3.16 Å, Ta–Y 3.3 per nm² at 3.12–3.78 Å", "structure": {"cell_A": [[3.352, 8.938, 0.0], [-13.408, 0.0, 0.0], [0.0, 0.0, 46.08]], "symbols": "O O Y O Si Y O O O O Y Si O Y O O O O Y O Si Y O O O O Y Si O Y O O O O Y O Si Y O O O O Y Si O Y O O O O Y O Si Y O O O O Y Si O Y O O O O Y O Si Y O O O O Y Si O Y O O O O Y O Si Y O O O O Y Si O Y O O O O Y O Si Y O O O O Y Si O Y O O O O Y O Si Y O O O O Y Si O Y O O O O Y O Si Y O O O O Y Si O Y O O O O Y O Si Y O O O O Y Si O Y O O O O Y O Si Y O O O O Y Si O Y O O O O Y O Si Y O O O O Y Si O Y O O B Ta B B Ta B B Ta B B Ta B B Ta B B Ta B B Ta B B Ta B B Ta B B Ta B B Ta B B Ta B B Ta B B Ta B B Ta B B Ta B B Ta B B Ta B B Ta B B Ta B B Ta B B Ta B B Ta B B Ta B B Ta B B Ta B B Ta B B Ta B B Ta B B Ta B B Ta B B Ta B B Ta B B Ta B B Ta B B Ta B B Ta B B Ta B B Ta B B Ta B B Ta B B Ta B B Ta B B Ta B B Ta B B Ta B B Ta B B Ta B B Ta B B Ta B B Ta B B Ta B B Ta B B Ta B", "substrate_atoms": 192, "positions_from_the_learned_potential_A": [[-3.57, 0.92, 6.56], [-6.35, 5.81, 7.12], [-8.45, 5.24, 7.5], [-8.47, 7.51, 7.52], [-3.95, 1.95, 7.72], [-6.34, 7.99, 7.69], [-4.18, 8.72, 7.94], [-3.12, 3.39, 7.6], [-3.52, 6.13, 8.53], [-3.28, 1.19, 9.05], [-1.08, 1.94, 8.58], [-9.75, 7.71, 8.51], [-5.48, 2.35, 8.19], [-5.26, 4.76, 8.67], [-7.47, 4.15, 9.05], [-5.9, 6.86, 9.67], [-9.22, 8.21, 9.95], [-7.32, 1.83, 10.62], [-4.99, 1.26, 10.76], [-5.25, 3.86, 10.94], [-6.11, 7.22, 11.22], [-7.52, 4.04, 11.29], [-2.87, 4.97, 11.39], [-6.78, 8.68, 11.5], [-3.34, 2.42, 11.84], [-7.14, 6.15, 11.87], [-9.21, 7.12, 11.96], [-3.96, 3.92, 11.98], [-4.77, 7.29, 12.17], [-1.64, 0.92, 12.36], [-6.06, 0.38, 12.57], [-7.69, 2.97, 13.24], [-4.33, 4.36, 13.49], [-2.7, 6.96, 14.15], [-4.99, 6.41, 14.36], [-1.41, 0.04, 14.55], [-7.32, 3.41, 14.75], [-5.86, 0.22, 14.76], [-3.79, 1.18, 14.85], [-6.7, 4.91, 14.88], [-6.71, 7.56, 15.38], [-6.27, 2.36, 15.41], [-4.2, 3.32, 15.5], [-2.74, 0.13, 15.52], [-1.94, 3.5, 15.71], [-8.41, 6.06, 15.9], [-4.0, 5.52, 16.11], [-9.07, 8.11, 16.78], [-2.37, 0.57, 17.02], [-4.0, 3.16, 17.69], [-1.71, 2.62, 17.9], [-8.64, 5.18, 18.09], [-9.44, 8.55, 18.28], [-4.2, 5.36, 18.3], [-6.27, 6.33, 18.39], [-6.71, 1.12, 18.42], [-6.7, 3.77, 18.92], [-3.79, 7.5, 18.95], [-5.86, 8.47, 19.04], [-7.32, 5.27, 19.06], [-8.12, 8.64, 19.25], [-4.99, 2.27, 19.44], [-2.7, 1.73, 19.65], [-4.33, 4.32, 20.32], [-7.69, 5.71, 20.56], [-6.06, 8.31, 21.23], [-8.35, 7.76, 21.44], [-4.77, 1.39, 21.63], [-3.97, 4.77, 21.8], [-2.49, 1.57, 21.84], [-7.15, 2.52, 22.11], [-3.32, 6.26, 21.89], [-3.32, 8.91, 22.64], [-2.98, 3.69, 22.52], [-7.54, 4.71, 22.67], [-6.04, 1.48, 22.67], [-5.28, 4.89, 22.77], [-5.08, 7.39, 22.91], [-7.33, 6.82, 23.32], [-2.08, 0.48, 23.8], [-5.5, 1.95, 24.12], [-7.02, 4.49, 24.96], [-4.66, 3.84, 24.85], [-5.02, 6.69, 25.1], [-2.42, 0.89, 25.33], [-7.18, 6.69, 25.61], [-2.71, 7.73, 25.99], [-2.69, 2.51, 25.28], [-2.7, 5.49, 24.67], [-6.83, 8.8, 26.36], [-5.82, 0.97, 26.18], [-3.56, 6.42, 25.7], [-1.29, 0.39, 26.41], [-1.63, 3.97, 26.4], [-4.91, 2.82, 26.82], [-3.65, 5.29, 26.87], [-10.28, 0.92, 6.56], [0.35, 5.81, 7.12], [-1.75, 5.24, 7.5], [-1.77, 7.51, 7.52], [-10.65, 1.95, 7.72], [0.36, 7.99, 7.69], [2.53, 8.72, 7.94], [-9.82, 3.39, 7.6], [-10.23, 6.13, 8.53], [-9.98, 1.19, 9.05], [-7.79, 1.94, 8.58], [-3.04, 7.71, 8.51], [-12.18, 2.35, 8.19], [1.45, 4.76, 8.67], [-0.76, 4.15, 9.05], [0.81, 6.86, 9.67], [-2.51, 8.21, 9.95], [-0.61, 1.83, 10.62], [-11.69, 1.26, 10.76], [-11.96, 3.86, 10.94], [0.59, 7.22, 11.22], [-0.81, 4.04, 11.29], [-9.57, 4.97, 11.39], [-0.07, 8.68, 11.5], [-10.05, 2.42, 11.84], [-0.44, 6.15, 11.87], [-2.5, 7.12, 11.96], [-10.67, 3.92, 11.98], [1.94, 7.29, 12.17], [-8.35, 0.92, 12.36], [-12.76, 0.38, 12.57], [-0.98, 2.97, 13.24], [-11.04, 4.36, 13.49], [-9.41, 6.96, 14.15], [1.71, 6.41, 14.36], [-8.12, 0.04, 14.55], [-0.61, 3.41, 14.75], [-12.56, 0.22, 14.76], [-10.49, 1.18, 14.85], [0.01, 4.91, 14.88], [-0.01, 7.56, 15.38], [0.44, 2.36, 15.41], [-10.9, 3.32, 15.5], [-9.44, 0.13, 15.52], [-8.64, 3.5, 15.71], [-1.71, 6.06, 15.9], [-10.7, 5.52, 16.11], [-2.37, 8.11, 16.78], [-9.07, 0.57, 17.02], [-10.7, 3.16, 17.69], [-8.41, 2.62, 17.9], [-1.94, 5.18, 18.09], [-2.74, 8.55, 18.28], [-10.9, 5.36, 18.3], [0.44, 6.33, 18.39], [-0.01, 1.12, 18.42], [0.01, 3.77, 18.92], [-10.49, 7.5, 18.95], [0.85, 8.47, 19.04], [-0.61, 5.27, 19.06], [-1.41, 8.64, 19.25], [-11.7, 2.27, 19.44], [-9.41, 1.73, 19.65], [-11.04, 4.32, 20.32], [-0.98, 5.71, 20.56], [0.65, 8.31, 21.23], [-1.64, 7.76, 21.44], [-11.47, 1.39, 21.63], [-10.66, 4.73, 21.82], [-9.22, 1.56, 21.85], [-0.45, 2.59, 22.01], [-9.97, 6.2, 21.98], [-10.06, 8.91, 22.29], [-9.66, 3.68, 22.6], [-0.97, 4.76, 22.7], [-12.83, 1.46, 22.56], [1.39, 4.85, 22.75], [1.7, 7.41, 22.84], [-0.61, 6.94, 23.18], [-9.34, 0.4, 23.85], [-12.48, 1.79, 24.1], [-0.26, 4.72, 24.89], [-11.74, 3.83, 24.79], [1.58, 6.78, 25.02], [-9.41, 0.93, 25.37], [-0.65, 6.93, 25.31], [-9.27, 7.56, 25.59], [-10.29, 2.3, 25.57], [-10.01, 5.06, 25.6], [-3.81, 0.13, 25.69], [-12.5, 0.81, 26.17], [-10.5, 6.58, 25.89], [-7.93, 1.46, 25.78], [-8.49, 3.59, 26.25], [0.18, 2.78, 26.79], [2.37, 6.68, 27.48], [-10.65, 3.19, 39.52], [-9.56, 1.07, 39.11], [-11.81, 1.93, 39.25], [0.6, 2.31, 37.49], [-10.58, 3.16, 37.12], [0.61, 4.01, 36.81], [-10.5, 1.43, 35.42], [0.69, 2.27, 35.08], [-10.47, 3.12, 34.74], [-11.49, 3.51, 33.36], [-10.36, 1.37, 33.02], [0.83, 2.22, 32.68], [-9.15, 2.62, 31.34], [-11.36, 3.46, 30.99], [-10.26, 1.31, 30.62], [-11.22, 1.73, 29.05], [-9.01, 2.55, 29.11], [-11.18, 3.44, 28.63], [-11.77, 0.21, 39.52], [-7.33, 7.03, 39.11], [-9.57, 7.89, 39.25], [2.83, 8.27, 37.49], [-11.7, 0.18, 37.12], [-0.51, 1.03, 36.81], [-8.27, 7.39, 35.42], [2.92, 8.23, 35.08], [-11.58, 0.14, 34.74], [-12.61, 0.53, 33.36], [-8.12, 7.34, 33.01], [3.07, 8.18, 32.65], [-6.91, 8.57, 31.27], [-12.5, 0.49, 30.94], [-8.01, 7.3, 30.58], [-9.0, 7.68, 29.1], [-6.77, 8.55, 28.88], [-12.37, 0.45, 28.65], [-1.71, 3.19, 39.52], [-0.62, 1.07, 39.11], [-2.87, 1.93, 39.25], [-3.87, 2.31, 37.49], [-1.64, 3.16, 37.12], [-3.86, 4.01, 36.81], [-1.56, 1.43, 35.42], [-3.78, 2.27, 35.08], [-1.53, 3.12, 34.74], [-2.55, 3.51, 33.36], [-1.42, 1.37, 33.0], [-3.64, 2.22, 32.67], [-0.21, 2.61, 31.29], [-2.43, 3.47, 30.98], [-1.3, 1.35, 30.58], [-2.35, 1.71, 29.07], [-0.03, 2.61, 28.88], [-2.33, 3.4, 28.72], [-9.53, 6.17, 39.52], [-8.44, 4.05, 39.11], [-10.69, 4.91, 39.25], [1.71, 5.29, 37.49], [-9.46, 6.14, 37.12], [1.72, 6.99, 36.81], [-9.38, 4.41, 35.42], [1.81, 5.25, 35.08], [-9.35, 6.1, 34.74], [-10.38, 6.49, 33.36], [-9.23, 4.36, 33.03], [-11.45, 5.21, 32.67], [-8.03, 5.61, 31.3], [-10.25, 6.47, 30.94], [-9.12, 4.35, 30.64], [-10.09, 4.68, 29.1], [-7.88, 5.55, 28.97], [-10.03, 6.36, 28.55], [-2.83, 0.21, 39.52], [1.61, 7.03, 39.11], [-0.63, 7.89, 39.25], [-1.64, 8.27, 37.49], [-2.76, 0.18, 37.12], [-4.98, 1.03, 36.81], [0.67, 7.39, 35.42], [-1.55, 8.23, 35.08], [-2.65, 0.14, 34.74], [-3.67, 0.53, 33.36], [0.82, 7.34, 33.0], [-1.4, 8.17, 32.67], [2.03, 8.59, 31.25], [-3.55, 0.49, 30.97], [0.95, 7.32, 30.55], [-0.1, 7.69, 29.04], [2.14, 8.65, 28.83], [-3.5, 0.45, 28.59], [-6.18, 3.19, 39.52], [-5.09, 1.07, 39.11], [-7.34, 1.93, 39.25], [-8.34, 2.31, 37.49], [-6.11, 3.16, 37.12], [-8.33, 4.01, 36.81], [-6.03, 1.43, 35.42], [-8.25, 2.27, 35.08], [-6.0, 3.12, 34.74], [-7.02, 3.51, 33.36], [-5.88, 1.37, 33.01], [-8.1, 2.21, 32.68], [-4.68, 2.62, 31.27], [-6.9, 3.47, 30.99], [-5.77, 1.35, 30.59], [-6.79, 1.71, 29.04], [-4.58, 2.58, 28.8], [-6.87, 3.43, 28.63], [-0.59, 6.17, 39.52], [0.5, 4.05, 39.11], [-1.75, 4.91, 39.25], [-2.76, 5.29, 37.49], [-0.53, 6.14, 37.12], [-2.74, 6.99, 36.81], [-0.45, 4.41, 35.42], [-2.66, 5.25, 35.08], [-0.41, 6.1, 34.74], [-1.44, 6.49, 33.36], [-0.3, 4.36, 33.02], [-2.52, 5.2, 32.68], [0.91, 5.6, 31.29], [-1.3, 6.42, 30.92], [-0.18, 4.3, 30.62], [-1.19, 4.7, 29.1], [1.04, 5.52, 28.99], [-1.15, 6.37, 28.48], [-7.3, 0.21, 39.52], [-2.86, 7.03, 39.11], [-5.1, 7.89, 39.25], [-6.11, 8.27, 37.49], [-7.23, 0.18, 37.12], [-9.45, 1.03, 36.81], [-3.8, 7.39, 35.42], [-6.01, 8.23, 35.08], [-7.12, 0.14, 34.74], [-8.14, 0.53, 33.36], [-3.66, 7.33, 33.02], [-5.87, 8.18, 32.67], [-2.45, 8.56, 31.31], [-8.01, 0.46, 30.98], [-3.55, 7.26, 30.61], [-4.56, 7.66, 29.02], [-2.33, 8.5, 29.05], [-7.89, 0.43, 28.61], [-5.06, 6.17, 39.52], [-3.97, 4.05, 39.11], [-6.22, 4.91, 39.25], [-7.22, 5.29, 37.49], [-4.99, 6.14, 37.12], [-7.21, 6.99, 36.81], [-4.92, 4.41, 35.42], [-7.13, 5.25, 35.08], [-4.88, 6.1, 34.74], [-5.91, 6.49, 33.36], [-4.77, 4.35, 33.01], [-6.98, 5.21, 32.68], [-3.57, 5.59, 31.3], [-5.78, 6.45, 30.96], [-4.66, 4.3, 30.59], [-5.7, 4.7, 29.1], [-3.45, 5.53, 28.93], [-5.71, 6.4, 28.58]], "relaxed_positions_A": [[-3.57, 0.92, 6.56], [-6.35, 5.81, 7.12], [-8.45, 5.24, 7.5], [-8.47, 7.51, 7.52], [-3.95, 1.95, 7.72], [-6.34, 7.99, 7.69], [-4.18, 8.72, 7.94], [-3.12, 3.39, 7.6], [-3.52, 6.13, 8.53], [-3.28, 1.19, 9.05], [-1.08, 1.94, 8.58], [-9.75, 7.71, 8.51], [-5.48, 2.35, 8.19], [-5.26, 4.76, 8.67], [-7.47, 4.15, 9.05], [-5.9, 6.86, 9.67], [-9.22, 8.21, 9.95], [-7.32, 1.83, 10.62], [-4.99, 1.26, 10.76], [-5.25, 3.86, 10.94], [-6.11, 7.22, 11.22], [-7.52, 4.04, 11.29], [-2.87, 4.97, 11.39], [-6.78, 8.68, 11.5], [-3.34, 2.42, 11.84], [-7.14, 6.15, 11.87], [-9.21, 7.12, 11.96], [-3.96, 3.92, 11.98], [-4.77, 7.29, 12.17], [-1.64, 0.92, 12.36], [-6.06, 0.38, 12.57], [-7.69, 2.97, 13.24], [-4.33, 4.36, 13.49], [-2.7, 6.96, 14.15], [-4.99, 6.41, 14.36], [-1.41, 0.04, 14.55], [-7.32, 3.41, 14.75], [-5.86, 0.22, 14.76], [-3.79, 1.18, 14.85], [-6.7, 4.91, 14.88], [-6.71, 7.56, 15.38], [-6.27, 2.36, 15.41], [-4.2, 3.32, 15.5], [-2.74, 0.13, 15.52], [-1.94, 3.5, 15.71], [-8.41, 6.06, 15.9], [-4.0, 5.52, 16.11], [-9.07, 8.11, 16.78], [-2.37, 0.57, 17.02], [-4.0, 3.16, 17.69], [-1.71, 2.62, 17.9], [-8.64, 5.18, 18.09], [-9.44, 8.55, 18.28], [-4.2, 5.36, 18.3], [-6.27, 6.33, 18.39], [-6.71, 1.12, 18.42], [-6.7, 3.77, 18.92], [-3.79, 7.5, 18.95], [-5.86, 8.47, 19.04], [-7.32, 5.27, 19.06], [-8.12, 8.64, 19.25], [-4.99, 2.27, 19.44], [-2.7, 1.73, 19.65], [-4.33, 4.32, 20.32], [-7.69, 5.71, 20.56], [-6.06, 8.31, 21.23], [-8.35, 7.76, 21.44], [-4.77, 1.39, 21.63], [-3.97, 4.79, 21.8], [-2.5, 1.59, 21.84], [-7.15, 2.52, 22.06], [-3.35, 6.3, 21.86], [-3.31, 8.92, 22.64], [-2.95, 3.72, 22.47], [-7.53, 4.7, 22.67], [-6.04, 1.49, 22.67], [-5.28, 4.9, 22.77], [-5.07, 7.39, 22.93], [-7.34, 6.83, 23.28], [-2.22, 0.46, 23.7], [-5.54, 1.99, 24.13], [-7.08, 4.5, 24.94], [-4.72, 3.89, 24.91], [-5.06, 6.63, 25.13], [-2.48, 0.92, 25.24], [-7.25, 6.72, 25.53], [-2.75, 7.75, 25.97], [-2.76, 2.54, 25.15], [-2.75, 5.5, 24.66], [-6.86, 8.79, 26.33], [-5.81, 0.99, 26.18], [-3.58, 6.42, 25.73], [-1.25, 0.53, 26.2], [-1.68, 3.88, 26.39], [-4.9, 2.82, 26.84], [-3.59, 5.32, 26.92], [-10.28, 0.92, 6.56], [0.35, 5.81, 7.12], [-1.75, 5.24, 7.5], [-1.77, 7.51, 7.52], [-10.65, 1.95, 7.72], [0.36, 7.99, 7.69], [2.53, 8.72, 7.94], [-9.82, 3.39, 7.6], [-10.23, 6.13, 8.53], [-9.98, 1.19, 9.05], [-7.79, 1.94, 8.58], [-3.04, 7.71, 8.51], [-12.18, 2.35, 8.19], [1.45, 4.76, 8.67], [-0.76, 4.15, 9.05], [0.81, 6.86, 9.67], [-2.51, 8.21, 9.95], [-0.61, 1.83, 10.62], [-11.69, 1.26, 10.76], [-11.96, 3.86, 10.94], [0.59, 7.22, 11.22], [-0.81, 4.04, 11.29], [-9.57, 4.97, 11.39], [-0.07, 8.68, 11.5], [-10.05, 2.42, 11.84], [-0.44, 6.15, 11.87], [-2.5, 7.12, 11.96], [-10.67, 3.92, 11.98], [1.94, 7.29, 12.17], [-8.35, 0.92, 12.36], [-12.76, 0.38, 12.57], [-0.98, 2.97, 13.24], [-11.04, 4.36, 13.49], [-9.41, 6.96, 14.15], [1.71, 6.41, 14.36], [-8.12, 0.04, 14.55], [-0.61, 3.41, 14.75], [-12.56, 0.22, 14.76], [-10.49, 1.18, 14.85], [0.01, 4.91, 14.88], [-0.01, 7.56, 15.38], [0.44, 2.36, 15.41], [-10.9, 3.32, 15.5], [-9.44, 0.13, 15.52], [-8.64, 3.5, 15.71], [-1.71, 6.06, 15.9], [-10.7, 5.52, 16.11], [-2.37, 8.11, 16.78], [-9.07, 0.57, 17.02], [-10.7, 3.16, 17.69], [-8.41, 2.62, 17.9], [-1.94, 5.18, 18.09], [-2.74, 8.55, 18.28], [-10.9, 5.36, 18.3], [0.44, 6.33, 18.39], [-0.01, 1.12, 18.42], [0.01, 3.77, 18.92], [-10.49, 7.5, 18.95], [0.85, 8.47, 19.04], [-0.61, 5.27, 19.06], [-1.41, 8.64, 19.25], [-11.7, 2.27, 19.44], [-9.41, 1.73, 19.65], [-11.04, 4.32, 20.32], [-0.98, 5.71, 20.56], [0.65, 8.31, 21.23], [-1.64, 7.76, 21.44], [-11.47, 1.39, 21.63], [-10.66, 4.73, 21.84], [-9.22, 1.56, 21.86], [-0.45, 2.58, 21.98], [-10.0, 6.21, 21.96], [-10.04, 8.9, 22.36], [-9.62, 3.69, 22.55], [-0.95, 4.74, 22.72], [-12.82, 1.48, 22.58], [1.41, 4.82, 22.79], [1.68, 7.41, 22.86], [-0.62, 6.92, 23.17], [-9.32, 0.42, 23.86], [-12.48, 1.86, 24.11], [-0.33, 4.71, 24.9], [-11.78, 3.87, 24.91], [1.55, 6.76, 25.06], [-9.41, 0.95, 25.39], [-0.7, 6.94, 25.31], [-9.31, 7.6, 25.59], [-10.29, 2.32, 25.59], [-10.02, 5.09, 25.66], [-3.82, 0.14, 25.7], [-12.51, 0.85, 26.16], [-10.52, 6.61, 25.93], [-7.94, 1.47, 25.84], [-8.49, 3.61, 26.31], [0.21, 2.83, 26.83], [2.41, 6.73, 27.53], [-10.6, 3.2, 39.62], [-9.5, 1.08, 39.21], [-11.75, 1.94, 39.35], [0.65, 2.32, 37.59], [-10.53, 3.17, 37.23], [0.66, 4.02, 36.91], [-10.45, 1.44, 35.53], [0.75, 2.28, 35.19], [-10.41, 3.13, 34.84], [-11.44, 3.52, 33.46], [-10.31, 1.39, 33.14], [0.86, 2.23, 32.78], [-9.13, 2.63, 31.41], [-11.36, 3.48, 31.09], [-10.23, 1.32, 30.73], [-11.22, 1.75, 29.06], [-9.02, 2.55, 29.19], [-11.17, 3.45, 28.7], [-11.71, 0.22, 39.62], [-7.27, 7.04, 39.21], [-9.52, 7.9, 39.35], [2.89, 8.28, 37.59], [-11.64, 0.19, 37.23], [-0.45, 1.04, 36.91], [-8.21, 7.4, 35.53], [2.98, 8.24, 35.19], [-11.53, 0.15, 34.84], [-12.56, 0.54, 33.46], [-8.08, 7.35, 33.12], [3.11, 8.18, 32.76], [-6.88, 8.58, 31.38], [-12.48, 0.5, 31.06], [-7.98, 7.31, 30.69], [-8.99, 7.7, 29.18], [-6.75, 8.58, 29.03], [-12.36, 0.46, 28.74], [-1.66, 3.2, 39.62], [-0.57, 1.08, 39.21], [-2.81, 1.94, 39.35], [-3.82, 2.32, 37.59], [-1.59, 3.17, 37.23], [-3.81, 4.02, 36.91], [-1.51, 1.44, 35.53], [-3.72, 2.28, 35.19], [-1.47, 3.13, 34.84], [-2.5, 3.52, 33.46], [-1.38, 1.39, 33.13], [-3.6, 2.23, 32.77], [-0.18, 2.63, 31.37], [-2.41, 3.47, 31.07], [-1.28, 1.37, 30.69], [-2.33, 1.72, 29.02], [-0.02, 2.61, 28.95], [-2.32, 3.43, 28.79], [-9.48, 6.18, 39.62], [-8.39, 4.06, 39.21], [-10.63, 4.92, 39.35], [1.77, 5.3, 37.59], [-9.41, 6.15, 37.23], [1.78, 7.0, 36.91], [-9.33, 4.42, 35.53], [1.86, 5.26, 35.19], [-9.29, 6.11, 34.84], [-10.32, 6.5, 33.46], [-9.19, 4.38, 33.14], [-11.42, 5.22, 32.77], [-7.99, 5.61, 31.37], [-10.23, 6.47, 31.05], [-9.1, 4.34, 30.72], [-10.08, 4.7, 29.18], [-7.88, 5.57, 29.08], [-10.0, 6.37, 28.58], [-2.77, 0.22, 39.62], [1.67, 7.04, 39.21], [-0.58, 7.9, 39.35], [-1.58, 8.28, 37.59], [-2.7, 0.19, 37.23], [-4.92, 1.04, 36.91], [0.73, 7.4, 35.53], [-1.49, 8.24, 35.19], [-2.59, 0.15, 34.84], [-3.62, 0.54, 33.46], [0.86, 7.35, 33.11], [-1.36, 8.18, 32.76], [2.05, 8.6, 31.37], [-3.53, 0.51, 31.07], [0.97, 7.31, 30.67], [-0.1, 7.71, 29.1], [2.12, 8.61, 29.06], [-3.46, 0.45, 28.67], [-6.13, 3.2, 39.62], [-5.03, 1.08, 39.21], [-7.28, 1.94, 39.35], [-8.29, 2.32, 37.59], [-6.06, 3.17, 37.23], [-8.28, 4.02, 36.91], [-5.98, 1.44, 35.53], [-8.19, 2.28, 35.19], [-5.94, 3.13, 34.84], [-6.97, 3.52, 33.46], [-5.84, 1.39, 33.13], [-8.06, 2.22, 32.78], [-4.65, 2.63, 31.36], [-6.88, 3.46, 31.1], [-5.74, 1.35, 30.68], [-6.8, 1.73, 29.09], [-4.6, 2.61, 28.9], [-6.86, 3.44, 28.72], [-0.54, 6.18, 39.62], [0.55, 4.06, 39.21], [-1.7, 4.92, 39.35], [-2.7, 5.3, 37.59], [-0.47, 6.15, 37.23], [-2.69, 7.0, 36.91], [-0.39, 4.42, 35.53], [-2.61, 5.26, 35.19], [-0.36, 6.11, 34.84], [-1.38, 6.5, 33.46], [-0.26, 4.37, 33.14], [-2.48, 5.21, 32.77], [0.94, 5.61, 31.37], [-1.29, 6.42, 31.04], [-0.16, 4.3, 30.7], [-1.19, 4.72, 29.15], [1.04, 5.55, 29.1], [-1.15, 6.4, 28.59], [-7.24, 0.22, 39.62], [-2.8, 7.04, 39.21], [-5.05, 7.9, 39.35], [-6.05, 8.28, 37.59], [-7.17, 0.19, 37.23], [-9.39, 1.04, 36.91], [-3.74, 7.4, 35.53], [-5.96, 8.24, 35.19], [-7.06, 0.15, 34.84], [-8.09, 0.54, 33.46], [-3.61, 7.35, 33.14], [-5.83, 8.18, 32.78], [-2.42, 8.57, 31.38], [-7.99, 0.47, 31.09], [-3.52, 7.27, 30.71], [-4.56, 7.68, 28.94], [-2.33, 8.51, 29.12], [-7.9, 0.45, 28.68], [-5.01, 6.18, 39.62], [-3.92, 4.06, 39.21], [-6.16, 4.92, 39.35], [-7.17, 5.3, 37.59], [-4.94, 6.15, 37.23], [-7.16, 7.0, 36.91], [-4.86, 4.42, 35.53], [-7.08, 5.26, 35.19], [-4.83, 6.11, 34.84], [-5.85, 6.5, 33.46], [-4.72, 4.37, 33.12], [-6.95, 5.21, 32.78], [-3.54, 5.6, 31.4], [-5.75, 6.45, 31.08], [-4.63, 4.31, 30.68], [-5.7, 4.72, 29.09], [-3.48, 5.56, 29.01], [-5.71, 6.42, 28.67]], "largest_force_eV_per_A": 0.076}, "notes_on_the_results": {"warnings": ["The joined cell has rearranged, moving an atom of O in Y₂SiO₅ by 2.0 Å, and another search could end elsewhere."]}, "run_times": ["structure search with the learned potential PET-MAD and D3 (354 atoms): 1,241 s on 16 vCPUs (AMD EPYC).", "r²SCAN+rVV10 potentials and edges of a bulk crystal in our DFT code (32 atoms): 22 s on 16 vCPUs (Intel Xeon).", "HSE06 band edges of a bulk crystal in our DFT code (32 atoms): 7 s on 60 vCPUs (AMD EPYC).", "r²SCAN+rVV10 relaxation of a slab in our DFT code, 3 runs (162 to 354 atoms): 148 to 2,473 s each on 16 vCPUs (AMD EPYC).", "r²SCAN+rVV10 single point of a slab in our DFT code, 2 runs (192 to 354 atoms): 134 to 547 s each on 60 vCPUs (AMD EPYC, Intel Xeon).", "r²SCAN+rVV10 single point of a slab in our DFT code (162 atoms): 240 s on 16 vCPUs (AMD EPYC)."]}